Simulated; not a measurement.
{"material": "Pnma Ru₂Si(010) on Pnma GdAlO₃(001)", "family": "metals on semiconductors and insulators", "design": {"substrate": "GdAlO3", "film": "Ru2Si", "fit": 1}, "method": "One abrupt interface between two stoichiometric slabs in vacuum, at 0 K, with the film strained to the substrate. Indices are on the axes of each space group's standard setting. Each crystal was relaxed beforehand in r²SCAN+rVV10 in VASP. The learned potential PET-MAD ranked its faces and endings, and with D3 chose the arrangement, and but for magnetic metals and some other magnets set the film's thinning and inner displacements and each slab's far face, which DFT holds as they are. r²SCAN+rVV10 in our DFT code (PAW, 480 eV, dipole correction) relaxed up to 6 Å on each side of the interface, and the same atoms of each slab alone, for up to three pairs of endings. The values are those of the pair with the highest work of separation less the cost of its two cuts, which is the potential's less what the bare slabs gain in DFT. Band edges are those of the unstrained bulk crystals in HSE06, plus any spin–orbit shift from r²SCAN in VASP, lined up by the atoms' potentials in each slab's middle, and followed to the interface along any field there.", "check_against_measurements": {"summary": "The barriers were compared with published measurements on 249 pairs, whatever face was measured and with a pair's two barriers related by its measured gap, and were 0.45 eV off for electrons and 0.53 for holes (root mean square), with the largest misses on wide gaps. Their differences between two substrates under one metal beat predicting none, though for electrons only narrowly without the gaps of over 5 eV, but those between two metals on one substrate didn't: they were 0.44 eV off against 0.38, though 70% of those measured at 0.2 eV or more had the right sign. The works were compared with those of 62 pairs, mostly from liquid drops on ceramics or glass and then raised by 28% (the median by which the solid metals' calculated surface energies exceed their liquids' measured surface tensions), and were 0.76 J/m² too high on average, most of all on nitrides, SiC and diamond, and their differences were worse than predicting none (1.04 against 0.54 J/m²). The dipole is unchecked. Where two metals' barriers were calculated to differ by 0.65 eV or more, the measured difference was typically a third of that, so a ranking of metals is the calculation's, and may not hold in real contacts. The 25 electron barriers that were calculated at 0.6 eV or less, with 1.5 eV or more for holes, were 0.5 eV too low on average. About a fifth of the library was added after this comparison: most of its magnets, ordered alloys and semimetals, every crystal of over 24 atoms, and those with Pr, Nd or a noble gas. Eleven electron barriers with those metals, seven of them Cr's, were then 0.77 eV off, or 0.43 without Cr on BN, which was 2.2 eV too low. Three more were stopped unfinished.", "properties": {"electron barrier": {"bar": "missed, with an error in a change of substrate of 0.63 eV, against a bar of 0.40 and 1.31 for predicting no change", "least_change_taken_as_resolved": "0.65 eV"}, "hole barrier": {"bar": "missed, with an error in a change of substrate of 0.80 eV, against a bar of 0.40 and 1.71 for predicting no change", "least_change_taken_as_resolved": "0.8 eV"}}, "failed": {"a barrier's change between two metals on one substrate": "an error of 0.44 eV, against a bar of 0.40 and 0.38 for predicting no change", "work of separation": "an error in a change of 1.04 J/m², against a bar of 0.45 and 0.54 for predicting no change"}}, "known_limit": "Against measurements of liquid metals on crystals with a gap, this method's works of separation did worse than predicting no change. They are those of ideal, clean faces, and can be many times the measured ones, above all on diamond, SiC and nitrides. Where our DFT code holds a lanthanide's 4f shell in the core, it uses pslibrary's PAW files with an added f projector. That projector was set by agreement with VASP, so a repeat in VASP isn't wholly independent.", "warnings": ["The 4f electrons of Gd are held in the core, as for a trivalent atom, by pslibrary's PAW files with an added f projector that was set by agreement with VASP.", "Nothing tests how far the two crystals would react in time, or whether this interface could be grown. Other faces, endings or oxygen contents can give very different values."], "substrate": {"formula": "GdAlO3", "space_group": "Pnma", "lattice_lengths_A": [5.278, 7.403, 5.214], "face": "(001)", "cells_in_the_ending": 1, "outer_planes_before_relaxing": "O₂, O at 0.7 Å, Gd₂Al₂ at 1.1 Å, O at 1.5 Å", "on_the_relaxed_bare_face": "each element's outermost atom lies at a depth of 0.0 Å for O, 0.8 Å for Gd and 1.0 Å for Al", "hse06_gap_eV": 6.84, "r2scan_rvv10_gap_without_spin_orbit_coupling_eV": 5.81, "spin_orbit_coupling_included": true, "bare_ionisation_energy_eV": 7.67, "bare_electron_affinity_eV": 0.83}, "film": {"formula": "Ru2Si", "space_group": "Pnma", "lattice_lengths_A": [5.26, 4.004, 7.383], "face": "(010)", "cells_in_the_ending": 1, "outer_planes_before_relaxing": "Ru₄Si₂, Ru₄Si₂ at 2.0 Å", "on_the_relaxed_bare_face": "each element's outermost atom lies at a depth of 0.0 Å for Si and 0.0 Å for Ru", "note": "The lattice lengths are the unstrained crystal's, and the bare levels the strained film's.", "bare_work_function_eV": 4.88}, "fit": "1 cell of Ru₂Si(010) on 1 of GdAlO₃(001), with [100] along [100], in 39.1 Å² and 106 atoms; the film is strained by +0.3% and +0.3% in the plane and −0.1% along its normal", "values": {"electron_barrier_eV": 2.99, "hole_barrier_eV": 3.84, "work_of_separation_J_per_m2": 1.61, "shortest_distance_across_A": 1.78, "interface_dipole_eV": 1.05}, "standard_errors": {}, "definitions": {"electron_barrier_eV": "The substrate's conduction edge less the Fermi level.", "hole_barrier_eV": "The Fermi level less the substrate's valence edge.", "work_of_separation_J_per_m2": "The energy to part the interface into two relaxed slabs, with the film still strained.", "shortest_distance_across_A": "The shortest distance between an atom of the substrate and one of the film.", "interface_dipole_eV": "How far joining raises the film's levels against the substrate's, from where a common vacuum level puts them."}, "search": ["the learned potential PET-MAD, with D3's dispersion, relaxed 32 placings of 2 pairs of endings, and has a work of separation of 1.92 J/m² for this one", "GdAlO₃ ends, before relaxing and in one cell of its face, in O₂, O at 0.7 Å, Gd₂Al₂ at 1.1 Å, O at 1.5 Å", "Ru₂Si ends, before relaxing and in one cell of its face, in Ru₄Si₂, Ru₄Si₂ at 2.0 Å", "the potential has no spin, and was given Y in place of Gd"], "other_endings": ["in the same DFT with GdAlO₃ ending in O, O at 0.4 Å, O at 1.1 Å, Gd₂Al₂ at 1.5 Å (the cut goes through a plane of O₂, and leaves it partly filled, with O), which ranks 0.18 J/m² behind: electron barrier 2.80 eV, hole barrier 4.04 eV, dipole +0.80 eV and work of separation 1.57 J/m², with a bare ionisation energy of 8.11 eV for GdAlO₃ and Ru–O nearest across (its joined cell's furthest atom, of O, moved 0.74 Å)"], "bonding": "shortest distance across 1.78 Å (Si–O, the film's atom first); contacts within 1.17 times their covalent radii and 0.7 Å of both atoms' shortest: Si–O 2.6 per nm² at 1.78 Å, Ru–O 5.1 per nm² at 2.05–2.32 Å, Ru–Gd 5.1 per nm² at 2.82–3.18 Å, Si–Gd 2.6 per nm² at 3.35 Å", "structure": {"cell_A": [[5.278, 0.0, 0.0], [0.0, 7.403, 0.0], [0.0, 0.0, 43.2]], "symbols": "O O O Gd Al Al Gd O O O O O O Gd Al Al Gd O O O O O O Gd Al Al Gd O O O O O O Gd Al Al Gd O O O O O O Gd Al Al Gd O O O O O O Gd Al Al Gd O O O O O O Gd Al Al Gd O O O Ru Ru Ru Ru Si Si Ru Ru Ru Ru Si Si Ru Ru Ru Ru Si Si Ru Ru Ru Ru Si Si Ru Ru Ru Ru Si Si Ru Ru Ru Ru Si Si", "substrate_atoms": 70, "positions_from_the_learned_potential_A": [[1.69, 3.58, 7.04], [1.69, 0.13, 7.04], [5.28, 5.55, 7.58], [2.72, 1.85, 7.88], [0.14, 7.35, 8.01], [0.14, 3.75, 8.01], [2.41, 5.55, 7.84], [5.06, 1.85, 8.09], [3.75, 3.98, 8.97], [3.76, 7.12, 8.97], [1.06, 3.98, 9.56], [1.07, 7.12, 9.56], [2.49, 1.85, 10.09], [4.99, 5.55, 10.45], [2.64, 0.0, 10.52], [2.64, 3.7, 10.52], [0.23, 1.85, 10.59], [2.77, 5.55, 10.94], [4.16, 3.37, 11.61], [4.16, 0.33, 11.61], [1.55, 3.38, 12.05], [1.55, 0.32, 12.05], [0.08, 5.55, 12.72], [2.85, 1.85, 13.06], [0.0, 0.0, 13.11], [0.0, 3.7, 13.11], [2.42, 5.55, 13.16], [5.2, 1.85, 13.51], [3.77, 4.0, 14.23], [3.77, 7.1, 14.23], [1.13, 4.0, 14.6], [1.13, 7.1, 14.6], [2.56, 1.85, 15.32], [5.06, 5.55, 15.67], [2.64, 0.0, 15.72], [2.64, 3.7, 15.72], [0.22, 1.85, 15.77], [2.72, 5.55, 16.12], [4.15, 3.4, 16.84], [4.15, 0.3, 16.84], [1.51, 3.4, 17.21], [1.51, 0.3, 17.21], [0.08, 5.55, 17.93], [2.85, 1.85, 18.28], [0.0, 0.0, 18.33], [0.0, 3.7, 18.33], [2.42, 5.55, 18.38], [5.2, 1.85, 18.72], [3.75, 4.01, 19.43], [3.72, 7.09, 19.38], [1.11, 4.01, 19.86], [1.11, 7.09, 19.84], [2.51, 1.86, 20.51], [5.03, 5.56, 20.83], [2.65, 0.01, 20.92], [2.66, 3.7, 20.95], [0.26, 1.9, 20.94], [2.77, 5.56, 21.33], [4.21, 3.4, 22.01], [4.25, 0.33, 21.84], [1.57, 3.41, 22.52], [1.55, 0.3, 22.49], [0.16, 5.56, 23.1], [2.83, 1.82, 23.63], [5.21, 0.02, 23.36], [0.01, 3.69, 23.53], [2.4, 5.53, 23.55], [5.22, 1.83, 23.92], [3.73, 3.9, 24.54], [3.65, 7.19, 24.2], [2.82, 5.53, 36.05], [0.18, 6.06, 36.05], [1.98, 0.85, 36.16], [4.62, 3.33, 36.16], [1.88, 3.3, 36.14], [4.51, 0.88, 36.14], [2.99, 2.35, 34.11], [0.36, 1.84, 34.11], [3.77, 7.13, 34.19], [1.13, 4.45, 34.19], [3.99, 4.59, 34.19], [1.35, 6.99, 34.19], [2.81, 5.49, 32.19], [0.17, 6.09, 32.19], [2.05, 0.71, 32.16], [4.68, 3.47, 32.16], [1.83, 3.21, 32.17], [4.47, 0.98, 32.17], [3.03, 2.38, 30.18], [0.37, 1.78, 30.17], [3.78, 7.18, 30.17], [1.12, 4.43, 30.22], [3.99, 4.68, 30.18], [1.36, 6.89, 30.17], [2.82, 5.49, 28.28], [0.16, 6.06, 28.23], [2.03, 0.76, 28.14], [4.74, 3.42, 28.14], [1.82, 3.24, 28.27], [4.47, 0.93, 28.09], [2.97, 2.42, 26.36], [0.32, 1.8, 26.09], [3.65, 6.99, 26.21], [1.24, 4.49, 26.22], [4.12, 4.62, 26.15], [1.17, 6.97, 26.24]], "relaxed_positions_A": [[1.69, 3.58, 7.04], [1.69, 0.13, 7.04], [5.28, 5.55, 7.58], [2.72, 1.85, 7.88], [0.14, 7.35, 8.01], [0.14, 3.75, 8.01], [2.41, 5.55, 7.84], [5.06, 1.85, 8.09], [3.75, 3.98, 8.97], [3.76, 7.12, 8.97], [1.06, 3.98, 9.56], [1.07, 7.12, 9.56], [2.49, 1.85, 10.09], [4.99, 5.55, 10.45], [2.64, 0.0, 10.52], [2.64, 3.7, 10.52], [0.23, 1.85, 10.59], [2.77, 5.55, 10.94], [4.16, 3.37, 11.61], [4.16, 0.33, 11.61], [1.55, 3.38, 12.05], [1.55, 0.32, 12.05], [0.08, 5.55, 12.72], [2.85, 1.85, 13.06], [0.0, 0.0, 13.11], [0.0, 3.7, 13.11], [2.42, 5.55, 13.16], [5.2, 1.85, 13.51], [3.77, 4.0, 14.23], [3.77, 7.1, 14.23], [1.13, 4.0, 14.6], [1.13, 7.1, 14.6], [2.56, 1.85, 15.32], [5.06, 5.55, 15.67], [2.64, 0.0, 15.72], [2.64, 3.7, 15.72], [0.22, 1.85, 15.77], [2.72, 5.55, 16.12], [4.15, 3.4, 16.84], [4.15, 0.3, 16.84], [1.51, 3.4, 17.21], [1.51, 0.3, 17.21], [0.08, 5.55, 17.93], [2.85, 1.85, 18.28], [0.0, 0.0, 18.33], [0.0, 3.7, 18.33], [2.42, 5.55, 18.38], [5.2, 1.85, 18.72], [3.77, 3.99, 19.45], [3.74, 7.11, 19.4], [1.13, 4.0, 19.83], [1.13, 7.12, 19.83], [2.54, 1.86, 20.55], [5.05, 5.56, 20.86], [2.65, 0.01, 20.93], [2.65, 3.7, 20.96], [0.24, 1.89, 20.96], [2.73, 5.56, 21.31], [4.17, 3.43, 22.05], [4.22, 0.29, 21.88], [1.53, 3.42, 22.5], [1.53, 0.27, 22.5], [0.13, 5.56, 23.17], [2.77, 1.83, 23.71], [5.19, 0.03, 23.39], [-0.02, 3.67, 23.52], [2.42, 5.52, 23.59], [5.26, 1.83, 23.94], [3.76, 3.89, 24.62], [3.65, 7.21, 24.28], [2.84, 5.54, 36.16], [0.2, 6.06, 36.16], [2.0, 0.85, 36.27], [4.64, 3.34, 36.27], [1.9, 3.31, 36.25], [4.53, 0.88, 36.25], [3.01, 2.35, 34.23], [0.37, 1.84, 34.23], [3.79, 7.14, 34.3], [1.14, 4.46, 34.3], [4.0, 4.6, 34.3], [1.37, 7.0, 34.3], [2.83, 5.5, 32.3], [0.19, 6.1, 32.3], [2.06, 0.72, 32.27], [4.7, 3.47, 32.27], [1.85, 3.21, 32.29], [4.48, 0.98, 32.28], [3.02, 2.38, 30.3], [0.36, 1.8, 30.27], [3.79, 7.19, 30.28], [1.14, 4.43, 30.33], [3.98, 4.67, 30.3], [1.35, 6.91, 30.28], [2.85, 5.52, 28.38], [0.17, 6.05, 28.36], [2.03, 0.75, 28.24], [4.73, 3.46, 28.25], [1.84, 3.24, 28.37], [4.48, 0.95, 28.22], [2.98, 2.4, 26.47], [0.31, 1.8, 26.23], [3.72, 6.97, 26.31], [1.25, 4.52, 26.37], [4.13, 4.59, 26.21], [1.21, 6.97, 26.35]], "largest_force_eV_per_A": 0.045}, "run_times": ["structure search with the learned potential PET-MAD and D3 (106 atoms): 412 s on 16 vCPUs (AMD EPYC).", "r²SCAN+rVV10 potentials and edges of a bulk crystal in our DFT code (20 atoms): 5 s on 16 vCPUs (AMD EPYC).", "HSE06 band edges of a bulk crystal in our DFT code (20 atoms): 28 s on 16 vCPUs (AMD EPYC).", "r²SCAN+rVV10 relaxation of a slab in our DFT code, 4 runs (70 to 106 atoms): 168 to 562 s each on 16 vCPUs (AMD EPYC).", "r²SCAN+rVV10 single point of a slab in our DFT code, 4 runs (70 to 106 atoms): 58 to 666 s each on 16 vCPUs (AMD EPYC, Intel Xeon).", "r²SCAN+rVV10 relaxation of a slab in our DFT code (36 atoms): 32 s on 16 vCPUs (AMD EPYC).", "r²SCAN+rVV10 single point of a slab in our DFT code (36 atoms): 40 s on 16 vCPUs (Intel Xeon)."]}